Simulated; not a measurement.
{"film": "amorphous In–Zn oxide (In:Zn = 1:1)", "defect": "one added F", "series": "Added F atoms in amorphous In–Zn oxide (In:Zn = 1:1), from site to site", "method": "Plane-wave PAW DFT in our DFT code, at the one k-point (¼, ¼, ¼) and at the film's own fixed lattice. r²SCAN found the structures, with the middle of a smooth cutoff at 330 eV in the searches and then at 540 eV. HSE06, DD-PBE0 and HISS are single points at those structures, at 510 eV. DD-PBE0 has 1/ε∞ = 0.248 of exact exchange, by the film's calculated ε∞, and HISS is a double range-separated hybrid. An even number of electrons was relaxed without spin, and then tested for a lower magnetic state in r²SCAN, but not in the hybrids. \"HSE06, relaxed\" is no single point, but has each structure converged again in HSE06. At each charge DFT relaxed starting structures about the site. Where a first round of those gave a form of the wanted sort, with an even number of electrons, a learned potential proposed more. The lowest form of that sort was taken, which needn't be the lowest in the cell. Where hops were searched, it then settled, step by step, into any lower minimum that it reaches with its charge kept, either over less than 0.2 eV or, if that minimum is no hop away, by a way no higher than its lowest hop. The film wasn't annealed about it. Only the ion F⁻ was searched, between the film's atoms or in the place of an O that it pushes out. The first starts lay within about 3.5 Å of the chosen O, and were followed wherever they relaxed to. A hop moves the defect by over 1.5 Å, or changes which anions are bonded to each other. It keeps its charge all the way, and in r²SCAN has a barrier back of at least 0.15 eV. Ways on which the charge leaves for a band weren't aimed at, and don't count. A move of under 2.5 Å counts only if the ion both loses a metal and gains one. Changing places with an O was hardly searched. A hop may only cross the void that it's in, and leaving that can take several times as much, so the lowest doesn't show how mobile it is. A hop's barrier is r²SCAN's highest saddle over the start, with no zero-point energy or correction for images. Where it has several, those within 0.1 eV of that one were tested too, and some lower ones, as where its prefactor is large. Its rate adds the waiting time over any of them that lengthens the wait by a quarter or more in some method. An untested one may still be the slowest. A rate is along that one way, and counts no time in any minimum but the start. A hop's end may fall further. A single hop may be undone, so these aren't the activation energies of diffusion. Climbing-image nudged elastic bands (NEBs) ran towards the likeliest neighbouring minima. A saddle was sought at each hump, and any that converged was relaxed down both sides, until saddles, or NEBs with no hump, joined the two ends, or a few rounds had run. The lowest hops found are given, with each sort of end in turn. Rates are from harmonic transition-state theory with quantum modes and no thermal expansion, times Skodje and Truhlar's tunnelling factor for a parabolic barrier. A prefactor is one saddle's rate divided by exp(−barrier/kT), so it includes the zero-point energy, which the barrier leaves out. Every method's rate has r²SCAN's prefactor, in which any other mode within 15 cm⁻¹ of zero counts as 15. The modes are the whole cell's, at the lower cutoff. Structures and charges are r²SCAN's. A way that was still unjoined after a few rounds of NEBs was dropped, unless those put it under every joined hop, in which case more were run. In, Ga and Zn count as bonded to O, F or N within 2.65, 2.35 and 2.5 Å, and to Cl within 0.35 more. Two anions are bonded within 2.1 Å, or 2.3 with Cl. A metal's count of O leaves out an added O₂. Its bond to O is broken or made if it passes that length by 0.15 Å on both sides.", "film's_making": "The film is modelled by 7 cubic, periodic and stoichiometric cells of 162 atoms, with no surface and no hydrogen of their own. A learned potential cooled each from a melt, at 10 K/ps from 1,900 to 700 K, at no pressure. 5 more of this film's cells were dropped for beginning to crystallise. r²SCAN relaxed the cells to zero pressure, though a cube keeps a shear stress of about 1 GPa, and aged them: it put a vacancy (neutral, and +2) or a proton at each O, or a hydride beside each metal atom, relaxed, undid that and relaxed again, and kept any form that was over 0.04 eV lower with no O–O or metal–metal bond. A wider search can still find lower ones. A sputtered or ALD film isn't made so, and its structure may differ.", "known_errors": "At 14 sites of seven such defects in two compositions, r²SCAN's search was repeated with about twice the starts and paths. Two, of F and Cl in an O's place, found lower starts and hadn't ended. Of the others' 14 lowest barriers, eight stayed within 0.05 eV, and six fell, by 3 to 23%, so a lower hop is often missed. Converged again in cells four times as large, in r²SCAN at the lower cutoff, 13 barriers moved by 0.06 eV (root mean square; 4% of their mean), and one of them by about 20%. Another, which moves 26 atoms, didn't converge there. At the same structures, 94 r²SCAN barriers, none of them O₂'s, differed in VASP by 0.05 eV (root mean square; 4% of their mean), and the oxide ion's by 9%. Against the RPA at the same structures, 131 barriers of F, Cl, N₂ and the oxide ion differed by 8% in r²SCAN, 4% in HSE06, 5% in DD-PBE0 and 14% in HISS (root mean squares, over their mean of 1.3 eV). These defects' prefactors weren't tested, and nor was the harmonic approximation.", "lab_check": "We know of no measured barrier or rate that is surely this defect's, so these values are unchecked.", "cell": {"atoms": "In36 Zn36 O90", "side_Å": 12.68, "film's_density_g/cm³": 6.32}, "site": "cell 3, site 139, an O that was chosen at random, apart from its cell's others", "charges": [{"charge": "−1", "start": {"it_is": "a fluoride ion", "its_anions": [{"atom": "F", "its_metals_(and_how_many_O_each_has)": "Zn at 2.00 Å (3 O), Zn at 2.11 Å (4 O), Zn at 2.27 Å (4 O)", "Bader_charge_e": -0.81}]}, "search": "21 relaxations at neighbouring places, 30 NEBs and 26 saddles, some of which may be the same", "hops": [{"hop": "F moves to another place", "its_move_Å": 3.75, "its_metals": {"kept": "none", "lost": "Zn3", "gained": "Zn3"}, "saddles_on_the_way": 3, "film's_change": {"furthest_move": "F by 3.75 Å", "move_over_0.5_Å": "1 F, 8 O and 4 Zn", "bonds_broken": "2 In–O and 8 Zn–O", "bonds_made": "1 In–O and 7 Zn–O"}, "saddle": {"its_unstable_mode_moves_most": "F", "its_anions": [{"atom": "F", "its_metals_(and_how_many_O_each_has)": "Zn at 1.93 Å (3 O), Zn at 1.96 Å (4 O)", "Bader_charge_e": -0.81}], "atoms_within_3.5_Å_of_the_moving_F_xyz": "F 0.00 0.00 0.00; Zn -0.32 -1.17 -1.50; Zn 0.64 0.94 1.59; O -1.44 1.31 1.48; O 2.36 -0.08 0.92; Zn -0.70 -2.28 1.10; O -1.86 -1.83 -0.54; O -0.58 0.42 -2.71; O 1.59 -1.33 -2.06; In -2.89 -0.18 0.68; Zn 2.86 -0.42 -0.96; O 0.61 -1.81 2.44; O -0.02 3.04 -0.82; O 0.98 -3.08 0.00; In -1.96 2.67 -0.09; Zn 0.32 2.19 -2.53", "imaginary_wavenumber_cm⁻¹": 88}, "end": {"it_is": "a fluoride ion", "its_anions": [{"atom": "F", "its_metals_(and_how_many_O_each_has)": "Zn at 1.98 Å (4 O), Zn at 1.99 Å (4 O), Zn at 2.06 Å (4 O)", "Bader_charge_e": -0.79}]}, "end_over_the_start_eV": {"r²SCAN": 0.45, "HSE06": 0.44, "DD-PBE0": 0.44, "HISS": 0.42, "HSE06, relaxed": 0.44}, "barrier_eV": {"r²SCAN": 0.61, "HSE06": 0.64, "DD-PBE0": 0.64, "HISS": 0.71, "HSE06, relaxed": 0.64}, "barrier's_range_across_methods": {"eV": 0.1, "percent_of_their_mean": 16}, "zero-point_change_eV": -0.02, "rates": {"100 °C": {"prefactor_THz": 13.0, "log10_of_the_rate_per_second": {"r²SCAN": 4.9, "HSE06": 4.5, "DD-PBE0": 4.5, "HISS": 3.6, "HSE06, relaxed": 4.5}, "range_in_decades": 1.4}, "250 °C": {"prefactor_THz": 13.0, "log10_of_the_rate_per_second": {"r²SCAN": 7.3, "HSE06": 7.0, "DD-PBE0": 7.0, "HISS": 6.3, "HSE06, relaxed": 6.9}, "range_in_decades": 1.0}, "400 °C": {"prefactor_THz": 13.0, "log10_of_the_rate_per_second": {"r²SCAN": 8.6, "HSE06": 8.3, "DD-PBE0": 8.3, "HISS": 7.8, "HSE06, relaxed": 8.3}, "range_in_decades": 0.8}}, "notes": ["Much of the cell rearranges on the way, so its barrier and prefactor may depend strongly on the cell's size."]}, {"hop": "F moves to another place", "its_move_Å": 2.38, "its_metals": {"kept": "Zn", "lost": "Zn2", "gained": "InZn"}, "saddles_on_the_way": 3, "film's_change": {"furthest_move": "F by 2.38 Å", "move_over_0.5_Å": "1 F, 3 Zn, 4 O and 1 In", "bonds_broken": "4 Zn–O", "bonds_made": "1 In–O and 4 Zn–O"}, "saddle": {"its_unstable_mode_moves_most": "F", "its_anions": [{"atom": "F", "its_metals_(and_how_many_O_each_has)": "In at 2.16 Å (5 O), In at 2.29 Å (6 O), Zn at 2.48 Å (4 O)", "Bader_charge_e": -0.8}], "atoms_within_3.5_Å_of_the_moving_F_xyz": "F 0.00 0.00 0.00; In 1.67 0.77 1.14; In 1.25 -1.50 -1.21; O -1.14 -1.56 -1.56; Zn -2.40 -0.40 -0.51; O 0.08 2.15 1.47; O 1.46 -1.99 0.84; O 2.23 0.95 -1.01; Zn -1.30 1.24 2.36; In 0.92 1.29 -2.56; O -2.74 0.45 1.22; Zn -0.08 -3.11 1.08; O -1.18 1.11 -2.91; Zn -0.55 3.29 -0.02; O 1.05 -0.78 -3.22", "imaginary_wavenumber_cm⁻¹": 48}, "end": {"it_is": "a fluoride ion", "its_anions": [{"atom": "F", "its_metals_(and_how_many_O_each_has)": "Zn at 2.14 Å (4 O), In at 2.24 Å (5 O), Zn at 2.32 Å (4 O)", "Bader_charge_e": -0.81}]}, "end_over_the_start_eV": {"r²SCAN": 0.48, "HSE06": 0.52, "DD-PBE0": 0.52, "HISS": 0.58}, "barrier_eV": {"r²SCAN": 0.68, "HSE06": 0.67, "DD-PBE0": 0.67, "HISS": 0.64, "HSE06, relaxed": 0.66}, "barrier's_range_across_methods": {"eV": 0.04, "percent_of_their_mean": 5}, "zero-point_change_eV": 0.02, "rates": {"100 °C": {"prefactor_THz": 2.4, "log10_of_the_rate_per_second": {"r²SCAN": 3.2, "HSE06": 3.4, "DD-PBE0": 3.4, "HISS": 3.7, "HSE06, relaxed": 3.4}, "range_in_decades": 0.5}, "250 °C": {"prefactor_THz": 2.8, "log10_of_the_rate_per_second": {"r²SCAN": 5.9, "HSE06": 6.0, "DD-PBE0": 6.0, "HISS": 6.2, "HSE06, relaxed": 6.1}, "range_in_decades": 0.3}, "400 °C": {"prefactor_THz": 3.0, "log10_of_the_rate_per_second": {"r²SCAN": 7.4, "HSE06": 7.5, "DD-PBE0": 7.5, "HISS": 7.6, "HSE06, relaxed": 7.5}, "range_in_decades": 0.3}}, "notes": ["At the end, relaxing in HSE06 led to another structure, with a move of 1.1 Å, so that has no value."]}], "barriers_of_the_other_hops_that_were_found,_in_r²SCAN_at_the_lower_cutoff_eV": [1.49, 1.55, 1.62, 1.79, 2.33]}], "note_on_the_runs": "A run of rough relaxations has up to four, with the time of all and the steps of the longest.", "run_times": ["rough r²SCAN relaxations of a search, in our DFT code, 6 runs (163 atoms): 236 to 1,284 s each on 4 vCPUs (AMD EPYC, Intel Xeon).", "rough r²SCAN bands, with their saddles and descents, in our DFT code, 30 runs (163 atoms): 181 to 4,548 s each on 4 vCPUs (AMD EPYC, AMD EPYC 9755, Intel Xeon).", "r²SCAN saddle search and single point, in our DFT code, 2 runs (163 atoms): 256 to 263 s each on 8 vCPUs (AMD EPYC 9755).", "single points in HSE06, DD-PBE0, HISS, with the search for lower states, in our DFT code, 4 runs (163 atoms): 36 to 52 s each on one H100.", "HSE06 saddle search and single point, in our DFT code, 2 runs (163 atoms): 27 to 31 s each on one H100.", "r²SCAN relaxation and single point, in our DFT code, 2 runs (163 atoms): 164 to 249 s each on 8 vCPUs (AMD EPYC).", "HSE06 relaxation and single point, in our DFT code, 2 runs (163 atoms): 21 to 29 s each on one H100.", "the whole cell's rough r²SCAN force constants, by finite differences, in our DFT code, 3 runs (163 atoms): 188 to 193 s each on one H100."]}